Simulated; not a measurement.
{"series": "Adsorption of compounds of Al on amorphous Al₂O₃ with 7.2 OH per nm²", "what_changes": "the ligands", "about": "These values are gathered from the members' own records, and the series may have further members that aren't given here. A pair of members is compared in the methods that have both. The methods disagree on it if two put it in opposite orders, each by more than any stated margin, and it's otherwise too close to tell if one is within that margin. Signs are counted likewise. A percentage is null where the mean size is within the margin. Agreement between methods doesn't show that they're right.", "quantities": [{"quantity": "adsorption energy, in eV", "methods_and_checks": ["Plane-wave PAW DFT, with one adsorbate in a periodic slab's cell. A learned potential proposed the poses, r²SCAN+rVV10 relaxed the best, and the other functionals took its lowest structure, which they relaxed again on metals and left as it was elsewhere, so another form may be lower in them. Each value is for the lowest structure found in which the adsorbate stays whole, counted from the clean slab and the free adsorbate, and is negative for binding. A member that reacted in every start, or in effect in its lowest structure, is missing. Reactions weren't searched for and no barrier was calculated, so a member with no remark on a lower product may be only metastable too. Members can also differ in their cell, as each one's coverage shows, and unlike surfaces in their slab's thickness and in how fully they're ended."], "members": [{"member": "AlCl3", "note": "0.9 per nm²; Al bonded to the surface's O at 1.80 Å, hydrogen-bonded, with 1 O–H bond of the slab opened, reaching below the outermost atoms; counted from a metastable form of the clean slab; counted from the monomer, though its vapour can be largely dimers; its class is unchecked against measurements", "r²SCAN+rVV10": -2.77, "rev-vdW-DF2": -2.41, "RPBE-D3": -2.32, "HSE06-D3": -2.86, "ωB97M-V": -2.8}, {"member": "AlMeCl2", "note": "0.9 per nm²; Al bonded to the surface's O at 1.82 Å, hydrogen-bonded; counted from a metastable form of the clean slab; counted from the monomer, though its vapour can be largely dimers; its class is unchecked against measurements", "r²SCAN+rVV10": -2.48, "rev-vdW-DF2": -2.24, "RPBE-D3": -2.23, "HSE06-D3": -2.53, "ωB97M-V": -2.45}, {"member": "AlHMe2", "note": "0.9 per nm²; Al bonded to the surface's O at 1.88 Å, with 1 O–H bond of the slab opened; counted from a metastable form of the clean slab; counted from the monomer, though its vapour can be largely dimers; its class is unchecked against measurements", "r²SCAN+rVV10": -2.14, "rev-vdW-DF2": -1.83, "RPBE-D3": -1.77, "HSE06-D3": -2.19, "ωB97M-V": -2.15}, {"member": "AlMe2Cl", "note": "0.9 per nm²; Al bonded to the surface's O at 1.84 Å, hydrogen-bonded, with 1 O–H bond of the slab opened; counted from a metastable form of the clean slab; counted from the monomer, though its vapour can be largely dimers; its class is unchecked against measurements", "r²SCAN+rVV10": -2.25, "rev-vdW-DF2": -1.94, "RPBE-D3": -1.88, "HSE06-D3": -2.32, "ωB97M-V": -2.28}, {"member": "AlMe3", "note": "0.9 per nm²; Al bonded to the surface's O at 1.90 Å, with 1 O–H bond of the slab opened; counted from a metastable form of the clean slab; counted from the monomer, though its vapour can be largely dimers; the search also met a lower product of a reaction, at -1.95 eV in r²SCAN+rVV10; its class is unchecked against measurements", "r²SCAN+rVV10": -1.9, "rev-vdW-DF2": -1.6, "RPBE-D3": -1.59, "HSE06-D3": -1.93, "ωB97M-V": -1.89}, {"member": "AlMe2(OiPr)", "note": "0.9 per nm²; O bonded to the surface's Al at 1.88 Å, with 1 Al–O bond of the slab opened; counted from a metastable form of the clean slab; counted from the monomer, though its vapour can be largely dimers; its class is unchecked against measurements", "r²SCAN+rVV10": -2.58, "rev-vdW-DF2": -2.24, "RPBE-D3": -2.12, "HSE06-D3": -2.55, "ωB97M-V": -2.64}, {"member": "AlEt3", "note": "0.9 per nm²; Al bonded to the surface's O at 1.89 Å; counted from a metastable form of the clean slab; counted from the monomer, though its vapour can be largely dimers; its class is unchecked against measurements", "r²SCAN+rVV10": -2.03, "rev-vdW-DF2": -1.76, "RPBE-D3": -1.81, "HSE06-D3": -2.06, "ωB97M-V": -2.03}, {"member": "Al(NMe2)3", "note": "0.9 per nm²; Al bonded to the surface's O at 1.87 Å, hydrogen-bonded, with 1 Al–O and 1 O–H bonds of the slab opened; counted from a metastable form of the clean slab; counted from the monomer, though its vapour can be largely dimers; the search also met a lower product of a reaction, at -3.39 eV in r²SCAN+rVV10; its class is unchecked against measurements", "r²SCAN+rVV10": -2.43, "rev-vdW-DF2": -2.12, "RPBE-D3": -2.15, "HSE06-D3": -2.45, "ωB97M-V": -2.51}], "agreement": {"margin": 0.05, "all methods": {"on_each_member's_sign": {"agree": 8, "disagree": 0}, "on_each_pair's_order": {"agree": 24, "disagree": 2, "too_close_to_tell": 2}}, "rev-vdW-DF2 against r²SCAN+rVV10": {"on_each_member's_sign": {"agree": 8, "disagree": 0}, "on_each_pair's_order": {"agree": 26, "disagree": 0, "too_close_to_tell": 2}, "mean_difference": 0.305, "mean_absolute_difference_as_percent_of_the_mean_size": 13.1, "mean_absolute_difference_in_changes_between_members_as_percent_of_their_mean_size": 12.2}, "RPBE-D3 against r²SCAN+rVV10": {"on_each_member's_sign": {"agree": 8, "disagree": 0}, "on_each_pair's_order": {"agree": 24, "disagree": 1, "too_close_to_tell": 3}, "mean_difference": 0.339, "mean_absolute_difference_as_percent_of_the_mean_size": 14.6, "mean_absolute_difference_in_changes_between_members_as_percent_of_their_mean_size": 30.0}, "HSE06-D3 against r²SCAN+rVV10": {"on_each_member's_sign": {"agree": 8, "disagree": 0}, "on_each_pair's_order": {"agree": 26, "disagree": 0, "too_close_to_tell": 2}, "mean_difference": -0.0387, "mean_absolute_difference_as_percent_of_the_mean_size": 2.0, "mean_absolute_difference_in_changes_between_members_as_percent_of_their_mean_size": 11.7}, "ωB97M-V against r²SCAN+rVV10": {"on_each_member's_sign": {"agree": 8, "disagree": 0}, "on_each_pair's_order": {"agree": 27, "disagree": 0, "too_close_to_tell": 1}, "mean_difference": -0.0212, "mean_absolute_difference_as_percent_of_the_mean_size": 1.3, "mean_absolute_difference_in_changes_between_members_as_percent_of_their_mean_size": 12.3}}}]}